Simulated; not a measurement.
{"film": "amorphous In–Ga–Zn oxide (In:Ga:Zn = 2:1:2)", "defect": "one added F", "series": "Added F atoms in amorphous In–Ga–Zn oxide (In:Ga:Zn = 2:1:2), from site to site", "method": "Plane-wave PAW DFT in our DFT code, at the one k-point (¼, ¼, ¼) and at the film's own fixed lattice. r²SCAN found the structures, with the middle of a smooth cutoff at 330 eV in the searches and then at 540 eV. HSE06, DD-PBE0 and HISS are single points at those structures, at 510 eV. DD-PBE0 has 1/ε∞ = 0.265 of exact exchange, by the film's calculated ε∞, and HISS is a double range-separated hybrid. An even number of electrons was relaxed without spin, and then tested for a lower magnetic state in r²SCAN, but not in the hybrids. \"HSE06, relaxed\" is no single point, but has each structure converged again in HSE06. At each charge DFT relaxed starting structures about the site. Where a first round of those gave a form of the wanted sort, with an even number of electrons, a learned potential proposed more. The lowest form of that sort was taken, which needn't be the lowest in the cell. Where hops were searched, it then settled, step by step, into any lower minimum that it reaches with its charge kept, either over less than 0.2 eV or, if that minimum is no hop away, by a way no higher than its lowest hop. The film wasn't annealed about it. Only the ion F⁻ was searched, between the film's atoms or in the place of an O that it pushes out. The first starts lay within about 3.5 Å of the chosen O, and were followed wherever they relaxed to. A hop moves the defect by over 1.5 Å, or changes which anions are bonded to each other. It keeps its charge all the way, and in r²SCAN has a barrier back of at least 0.15 eV. Ways on which the charge leaves for a band weren't aimed at, and don't count. A move of under 2.5 Å counts only if the ion both loses a metal and gains one. Changing places with an O was hardly searched. A hop may only cross the void that it's in, and leaving that can take several times as much, so the lowest doesn't show how mobile it is. A hop's barrier is r²SCAN's highest saddle over the start, with no zero-point energy or correction for images. Where it has several, those within 0.1 eV of that one were tested too, and some lower ones, as where its prefactor is large. Its rate adds the waiting time over any of them that lengthens the wait by a quarter or more in some method. An untested one may still be the slowest. A rate is along that one way, and counts no time in any minimum but the start. A hop's end may fall further. A single hop may be undone, so these aren't the activation energies of diffusion. Climbing-image nudged elastic bands (NEBs) ran towards the likeliest neighbouring minima. A saddle was sought at each hump, and any that converged was relaxed down both sides, until saddles, or NEBs with no hump, joined the two ends, or a few rounds had run. The lowest hops found are given, with each sort of end in turn. Rates are from harmonic transition-state theory with quantum modes and no thermal expansion, times Skodje and Truhlar's tunnelling factor for a parabolic barrier. A prefactor is one saddle's rate divided by exp(−barrier/kT), so it includes the zero-point energy, which the barrier leaves out. Every method's rate has r²SCAN's prefactor, in which any other mode within 15 cm⁻¹ of zero counts as 15. The modes are the whole cell's, at the lower cutoff. Structures and charges are r²SCAN's. A way that was still unjoined after a few rounds of NEBs was dropped, unless those put it under every joined hop, in which case more were run. In, Ga and Zn count as bonded to O, F or N within 2.65, 2.35 and 2.5 Å, and to Cl within 0.35 more. Two anions are bonded within 2.1 Å, or 2.3 with Cl. A metal's count of O leaves out an added O₂. Its bond to O is broken or made if it passes that length by 0.15 Å on both sides.", "film's_making": "The film is modelled by 7 cubic, periodic and stoichiometric cells of 161 atoms, with no surface and no hydrogen of their own. A learned potential cooled each from a melt, at 10 K/ps from 1,900 to 700 K, at no pressure. 1 more of this film's cells was dropped for beginning to crystallise. r²SCAN relaxed the cells to zero pressure, though a cube keeps a shear stress of about 1 GPa, and aged them: it put a vacancy (neutral, and +2) or a proton at each O, or a hydride beside each metal atom, relaxed, undid that and relaxed again, and kept any form that was over 0.04 eV lower with no O–O or metal–metal bond. A wider search can still find lower ones. A sputtered or ALD film isn't made so, and its structure may differ.", "known_errors": "At 14 sites of seven such defects in two compositions, r²SCAN's search was repeated with about twice the starts and paths. Two, of F and Cl in an O's place, found lower starts and hadn't ended. Of the others' 14 lowest barriers, eight stayed within 0.05 eV, and six fell, by 3 to 23%, so a lower hop is often missed. Converged again in cells four times as large, in r²SCAN at the lower cutoff, 13 barriers moved by 0.06 eV (root mean square; 4% of their mean), and one of them by about 20%. Another, which moves 26 atoms, didn't converge there. At the same structures, 94 r²SCAN barriers, none of them O₂'s, differed in VASP by 0.05 eV (root mean square; 4% of their mean), and the oxide ion's by 9%. Against the RPA at the same structures, 131 barriers of F, Cl, N₂ and the oxide ion differed by 8% in r²SCAN, 4% in HSE06, 5% in DD-PBE0 and 14% in HISS (root mean squares, over their mean of 1.3 eV). These defects' prefactors weren't tested, and nor was the harmonic approximation.", "lab_check": "We know of no measured barrier or rate that is surely this defect's, so these values are unchecked.", "cell": {"atoms": "In28 Ga14 Zn28 O91", "side_Å": 12.74, "film's_density_g/cm³": 6.03}, "site": "cell 1, site 93, an O that was chosen at random, apart from its cell's others", "charges": [{"charge": "−1", "start": {"it_is": "a fluoride ion", "its_anions": [{"atom": "F", "its_metals_(and_how_many_O_each_has)": "Zn at 2.18 Å (4 O), In at 2.30 Å (5 O), In at 2.45 Å (5 O)", "Bader_charge_e": -0.82}]}, "search": "21 relaxations at neighbouring places, 32 NEBs and 31 saddles, some of which may be the same", "hops": [{"hop": "F moves to another place", "its_move_Å": 2.18, "its_metals": {"kept": "InZn", "lost": "In", "gained": "In"}, "saddles_on_the_way": 1, "film's_change": {"furthest_move": "F by 2.18 Å", "move_over_0.5_Å": "1 F and 5 O", "bonds_broken": "3 In–O and 1 Zn–O", "bonds_made": "4 In–O and 1 Ga–O"}, "saddle": {"its_unstable_mode_moves_most": "F", "its_anions": [{"atom": "F", "its_metals_(and_how_many_O_each_has)": "Zn at 2.17 Å (4 O), In at 2.24 Å (4 O), In at 2.25 Å (5 O)", "Bader_charge_e": -0.81}], "atoms_within_3.5_Å_of_the_moving_F_xyz": "F 0.00 0.00 0.00; Zn 0.19 1.91 1.01; In -1.43 0.62 -1.61; In 0.74 -1.32 1.66; O -0.95 2.31 -0.58; O 0.93 -2.46 -0.14; O 0.87 0.65 2.42; O -2.23 -1.26 -1.33; O -1.52 -1.45 2.00; Zn 2.59 -1.32 -0.69; O 1.56 2.80 -0.19; Zn -2.37 -2.16 0.39; O -0.39 0.25 -3.28; O 2.84 -1.21 1.40; O 3.25 0.56 -0.99", "imaginary_wavenumber_cm⁻¹": 79}, "end": {"it_is": "a fluoride ion", "its_anions": [{"atom": "F", "its_metals_(and_how_many_O_each_has)": "In at 2.15 Å (4 O), Zn at 2.16 Å (4 O), In at 2.25 Å (4 O)", "Bader_charge_e": -0.8}]}, "end_over_the_start_eV": {"r²SCAN": 0.38, "HSE06": 0.36, "DD-PBE0": 0.36, "HISS": 0.31, "HSE06, relaxed": 0.36}, "barrier_eV": {"r²SCAN": 0.89, "HSE06": 0.92, "DD-PBE0": 0.92, "HISS": 1.0, "HSE06, relaxed": 0.9}, "barrier's_range_across_methods": {"eV": 0.11, "percent_of_their_mean": 12}, "zero-point_change_eV": -0.02, "rates": {"100 °C": {"prefactor_THz": 130.0, "log10_of_the_rate_per_second": {"r²SCAN": 2.2, "HSE06": 1.7, "DD-PBE0": 1.6, "HISS": 0.7, "HSE06, relaxed": 1.9}, "range_in_decades": 1.5}, "250 °C": {"prefactor_THz": 130.0, "log10_of_the_rate_per_second": {"r²SCAN": 5.6, "HSE06": 5.3, "DD-PBE0": 5.2, "HISS": 4.5, "HSE06, relaxed": 5.4}, "range_in_decades": 1.1}, "400 °C": {"prefactor_THz": 140.0, "log10_of_the_rate_per_second": {"r²SCAN": 7.5, "HSE06": 7.3, "DD-PBE0": 7.2, "HISS": 6.7, "HSE06, relaxed": 7.4}, "range_in_decades": 0.8}}}, {"hop": "F moves to another place", "its_move_Å": 4.57, "its_metals": {"kept": "none", "lost": "In2Zn", "gained": "InGa"}, "saddles_on_the_way": 3, "film's_change": {"furthest_move": "F by 4.57 Å", "move_over_0.5_Å": "1 F, 6 O, 1 Ga and 2 Zn", "bonds_broken": "2 In–O, 1 Ga–O and 4 Zn–O", "bonds_made": "1 In–O, 2 Ga–O and 4 Zn–O"}, "saddle": {"its_unstable_mode_moves_most": "F", "its_anions": [{"atom": "F", "its_metals_(and_how_many_O_each_has)": "Ga at 1.99 Å (4 O), In at 2.19 Å (4 O), In at 2.62 Å (5 O)", "Bader_charge_e": -0.81}], "atoms_within_3.5_Å_of_the_moving_F_xyz": "F 0.00 0.00 0.00; Ga 0.55 1.47 1.22; In -0.43 0.16 -2.14; O 2.16 1.06 0.15; O -1.40 -1.97 -0.22; O -1.23 1.09 1.80; Zn 0.31 -2.48 -0.68; In -1.85 -0.99 1.57; O 1.05 -1.34 -2.22; Ga 2.77 -0.70 0.34; O 0.19 2.14 -1.92; O 2.02 -2.49 0.24; O -2.47 0.32 -2.22; O 1.17 1.07 2.96", "imaginary_wavenumber_cm⁻¹": 70}, "end": {"it_is": "a fluoride ion", "its_anions": [{"atom": "F", "its_metals_(and_how_many_O_each_has)": "Ga at 2.06 Å (4 O), In at 2.12 Å (5 O)", "Bader_charge_e": -0.81}]}, "end_over_the_start_eV": {"r²SCAN": 0.31, "HSE06": 0.36, "DD-PBE0": 0.37, "HISS": 0.44, "HSE06, relaxed": 0.33}, "barrier_eV": {"r²SCAN": 1.83, "HSE06": 1.79, "DD-PBE0": 1.8, "HISS": 1.81, "HSE06, relaxed": 1.74}, "barrier's_range_across_methods": {"eV": 0.09, "percent_of_their_mean": 5}, "zero-point_change_eV": 0.02, "rates": {"100 °C": {"prefactor_THz": 18.0, "log10_of_the_rate_per_second": {"r²SCAN": -11.5, "HSE06": -10.9, "DD-PBE0": -11.0, "HISS": -11.1, "HSE06, relaxed": -10.3}, "range_in_decades": 1.2}, "250 °C": {"prefactor_THz": 22.0, "log10_of_the_rate_per_second": {"r²SCAN": -4.3, "HSE06": -3.9, "DD-PBE0": -4.0, "HISS": -4.1, "HSE06, relaxed": -3.5}, "range_in_decades": 0.8}, "400 °C": {"prefactor_THz": 23.0, "log10_of_the_rate_per_second": {"r²SCAN": -0.3, "HSE06": 0.0, "DD-PBE0": -0.1, "HISS": -0.2, "HSE06, relaxed": 0.3}, "range_in_decades": 0.6}}}], "barriers_of_the_other_hops_that_were_found,_in_r²SCAN_at_the_lower_cutoff_eV": [1.96, 1.97, 2.12]}], "note_on_the_runs": "A run of rough relaxations has up to four, with the time of all and the steps of the longest.", "run_times": ["rough r²SCAN relaxations of a search, in our DFT code, 6 runs (162 atoms): 131 to 659 s each on 4 vCPUs (AMD EPYC).", "rough r²SCAN bands, with their saddles and descents, in our DFT code, 32 runs (162 atoms): 350 to 4,584 s each on 4 vCPUs (AMD EPYC, Intel Xeon).", "r²SCAN saddle search and single point, in our DFT code, 2 runs (162 atoms): 422 to 586 s each on 8 vCPUs (Intel Xeon).", "single points in HSE06, DD-PBE0, HISS, with the search for lower states, in our DFT code, 4 runs (162 atoms): 44 to 52 s each on one H100.", "HSE06 saddle search and single point, in our DFT code, 2 runs (162 atoms): 44 to 47 s each on one H100.", "r²SCAN relaxation and single point, in our DFT code, 2 runs (162 atoms): 368 to 371 s each on 8 vCPUs (Intel Xeon).", "HSE06 relaxation and single point, in our DFT code, 2 runs (162 atoms): 30 to 32 s each on one H100.", "the whole cell's rough r²SCAN force constants, by finite differences, in our DFT code, 3 runs (162 atoms): 195 to 210 s each on one H100."]}